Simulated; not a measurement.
{"material": "I4/mmm Pt₂Si(112) on P6₃/mmc AgAlO₂(10-10)", "family": "metals on semiconductors and insulators", "design": {"substrate": "AgAlO2", "film": "Pt2Si", "fit": 1}, "method": "One abrupt interface between two stoichiometric slabs in vacuum, at 0 K, with the film strained to the substrate. Indices are on the axes of each space group's standard setting. Each crystal was relaxed beforehand in r²SCAN+rVV10 in VASP. The learned potential PET-MAD ranked its faces and endings, and with D3 chose the arrangement, and but for magnetic metals and some other magnets set the film's thinning and inner displacements and each slab's far face, which DFT holds as they are. r²SCAN+rVV10 in our DFT code (PAW, 480 eV, dipole correction) relaxed up to 6 Å on each side of the interface, and the same atoms of each slab alone, for up to three pairs of endings. The values are those of the pair with the highest work of separation less the cost of its two cuts, which is the potential's less what the bare slabs gain in DFT. Band edges are those of the unstrained bulk crystals in HSE06, plus any spin–orbit shift from r²SCAN in VASP, lined up by the atoms' potentials in each slab's middle, and followed to the interface along any field there.", "check_against_measurements": {"summary": "The barriers were compared with published measurements on 249 pairs, whatever face was measured and with a pair's two barriers related by its measured gap, and were 0.45 eV off for electrons and 0.53 for holes (root mean square), with the largest misses on wide gaps. Their differences between two substrates under one metal beat predicting none, though for electrons only narrowly without the gaps of over 5 eV, but those between two metals on one substrate didn't: they were 0.44 eV off against 0.38, though 70% of those measured at 0.2 eV or more had the right sign. The works were compared with those of 62 pairs, mostly from liquid drops on ceramics or glass and then raised by 28% (the median by which the solid metals' calculated surface energies exceed their liquids' measured surface tensions), and were 0.76 J/m² too high on average, most of all on nitrides, SiC and diamond, and their differences were worse than predicting none (1.04 against 0.54 J/m²). The dipole is unchecked. Where two metals' barriers were calculated to differ by 0.65 eV or more, the measured difference was typically a third of that, so a ranking of metals is the calculation's, and may not hold in real contacts. The 25 electron barriers that were calculated at 0.6 eV or less, with 1.5 eV or more for holes, were 0.5 eV too low on average. About a fifth of the library was added after this comparison: most of its magnets, ordered alloys and semimetals, every crystal of over 24 atoms, and those with Pr, Nd or a noble gas. Eleven electron barriers with those metals, seven of them Cr's, were then 0.77 eV off, or 0.43 without Cr on BN, which was 2.2 eV too low. Three more were stopped unfinished.", "properties": {"electron barrier": {"bar": "missed, with an error in a change of substrate of 0.63 eV, against a bar of 0.40 and 1.31 for predicting no change", "least_change_taken_as_resolved": "0.65 eV"}, "hole barrier": {"bar": "missed, with an error in a change of substrate of 0.80 eV, against a bar of 0.40 and 1.71 for predicting no change", "least_change_taken_as_resolved": "0.8 eV"}}, "failed": {"a barrier's change between two metals on one substrate": "an error of 0.44 eV, against a bar of 0.40 and 0.38 for predicting no change", "work of separation": "an error in a change of 1.04 J/m², against a bar of 0.45 and 0.54 for predicting no change"}}, "known_limit": "Against measurements of liquid metals on crystals with a gap, this method's works of separation did worse than predicting no change. They are those of ideal, clean faces, and can be many times the measured ones, above all on diamond, SiC and nitrides.", "warnings": ["Nothing tests how far the two crystals would react in time, or whether this interface could be grown. Other faces, endings or oxygen contents can give very different values."], "caution": "Some of these results are doubtful; see the notes after them.", "substrate": {"formula": "AgAlO2", "space_group": "P6_3/mmc", "lattice_lengths_A": [2.869, 2.869, 12.224], "face": "(10-10)", "cells_in_the_ending": 1, "outer_planes_before_relaxing": "AgO₂, Al₂ at 0.8 Å, AgO₂ at 1.7 Å, AgO₂ at 2.5 Å", "on_the_relaxed_bare_face": "each element's outermost atom lies at a depth of 0.0 Å for Ag, 0.2 Å for O and 1.0 Å for Al", "hse06_gap_eV": 2.88, "r2scan_rvv10_gap_without_spin_orbit_coupling_eV": 1.92, "spin_orbit_coupling_included": true, "bare_ionisation_energy_eV": 6.54, "bare_electron_affinity_eV": 3.66}, "film": {"formula": "Pt2Si", "space_group": "I4/mmm", "lattice_lengths_A": [3.938, 3.938, 5.954], "face": "(112)", "cells_in_the_ending": 1, "outer_planes_before_relaxing": "Pt₂Si, Pt₂Si at 2.0 Å", "on_the_relaxed_bare_face": "each element's outermost atom lies at a depth of 0.0 Å for Si and 0.1 Å for Pt", "note": "The lattice lengths are the unstrained crystal's, and the bare levels the strained film's.", "bare_work_function_eV": 5.36}, "fit": "3 cells of Pt₂Si(112) on 2 of AgAlO₂(10-10), with [1-10] along [1-210], in 70.1 Å² and 182 atoms; the film is strained by +3.0% and −0.1% in the plane and −1.4% along its normal", "values": {"electron_barrier_eV": 1.35, "hole_barrier_eV": 1.53, "work_of_separation_J_per_m2": 1.23, "shortest_distance_across_A": 1.73, "interface_dipole_eV": 0.35}, "standard_errors": {}, "definitions": {"electron_barrier_eV": "The substrate's conduction edge less the Fermi level.", "hole_barrier_eV": "The Fermi level less the substrate's valence edge.", "work_of_separation_J_per_m2": "The energy to part the interface into two relaxed slabs, with the film still strained.", "shortest_distance_across_A": "The shortest distance between an atom of the substrate and one of the film.", "interface_dipole_eV": "How far joining raises the film's levels against the substrate's, from where a common vacuum level puts them."}, "search": ["the learned potential PET-MAD, with D3's dispersion, relaxed 32 placings, and has a work of separation of 1.39 J/m² for this one", "AgAlO₂ ends, before relaxing and in one cell of its face, in AgO₂, Al₂ at 0.8 Å, AgO₂ at 1.7 Å, AgO₂ at 2.5 Å", "Pt₂Si ends, before relaxing and in one cell of its face, in Pt₂Si, Pt₂Si at 2.0 Å"], "other_endings": [], "bonding": "shortest distance across 1.73 Å (Si–O, the film's atom first); contacts within 1.17 times their covalent radii and 0.7 Å of both atoms' shortest: Si–O 2.9 per nm² at 1.73 Å, Si–Ag 1.4 per nm² at 2.58 Å, Pt–Ag 11.4 per nm² at 2.75–2.91 Å", "structure": {"cell_A": [[5.738, 0.0, 0.0], [0.0, 12.224, 0.0], [0.0, 0.0, 44.8]], "symbols": "Ag O O Al Al Ag O O Ag O O Al Al Ag O O Ag O O Al Al Ag O O Ag O O Al Al Ag O O Ag O O Al Al Ag O O Ag O O Al Al Ag O O Ag O O Al Al Ag O O Ag O O Al Al Ag O O Ag O O Al Al Ag O O Ag O O Al Al Ag O O Ag O O Al Al Ag O O Ag O O Al Al Ag O O Ag O O Al Al Ag O O Ag O O Al Al Ag O O Ag O O Al Al Ag O O Ag O O Al Al Ag O O Pt Pt Si Pt Pt Si Pt Pt Si Pt Pt Si Pt Pt Si Pt Pt Si Pt Pt Si Pt Pt Si Pt Pt Si Pt Pt Si Pt Pt Si Pt Pt Si Pt Pt Si Pt Pt Si Pt Pt Si Pt Pt Si Pt Pt Si Pt Pt Si", "substrate_atoms": 128, "positions_from_the_learned_potential_A": [[0.0, 3.05, 6.89], [5.74, 0.95, 7.07], [5.74, 5.16, 7.07], [1.43, 0.21, 7.91], [1.43, 5.9, 7.91], [2.87, 9.17, 8.61], [2.87, 11.29, 8.61], [2.87, 7.04, 8.61], [1.43, 3.05, 9.49], [1.43, 0.96, 9.59], [1.43, 5.15, 9.59], [5.74, 12.2, 10.36], [5.74, 6.13, 10.36], [1.44, 9.17, 11.15], [1.43, 11.25, 11.17], [1.43, 7.08, 11.17], [0.0, 3.06, 11.99], [0.0, 0.94, 12.02], [5.74, 5.17, 12.02], [1.43, 0.0, 12.84], [1.43, 6.11, 12.84], [2.87, 9.17, 13.67], [2.87, 11.27, 13.67], [2.87, 7.07, 13.67], [1.43, 3.06, 14.49], [1.43, 0.95, 14.49], [1.43, 5.16, 14.49], [0.0, 0.0, 15.32], [0.0, 6.11, 15.32], [1.43, 9.17, 16.15], [1.43, 11.27, 16.15], [1.43, 7.07, 16.15], [0.0, 3.06, 16.98], [0.0, 0.95, 16.98], [0.0, 5.16, 16.98], [1.43, 0.0, 17.81], [1.43, 6.11, 17.81], [2.87, 9.17, 18.63], [2.87, 11.27, 18.63], [2.87, 7.07, 18.63], [1.43, 3.06, 19.46], [1.43, 0.95, 19.46], [1.43, 5.16, 19.46], [0.0, 0.0, 20.29], [0.0, 6.11, 20.29], [1.44, 9.17, 21.08], [1.43, 11.27, 21.11], [1.44, 7.07, 21.12], [0.0, 3.06, 22.06], [0.01, 0.96, 21.95], [0.01, 5.15, 21.95], [1.43, 0.04, 22.77], [1.44, 6.07, 22.77], [2.9, 9.17, 23.49], [2.86, 11.28, 23.57], [2.86, 7.06, 23.57], [1.46, 3.06, 25.53], [1.43, 0.96, 24.49], [1.44, 5.15, 24.49], [5.68, 0.01, 25.17], [5.68, 6.1, 25.17], [1.44, 9.17, 25.78], [1.43, 11.34, 26.11], [1.44, 6.99, 26.11], [2.87, 3.05, 6.89], [2.87, 0.95, 7.07], [2.87, 5.16, 7.07], [4.3, 0.21, 7.91], [4.3, 5.9, 7.91], [0.0, 9.17, 8.61], [5.74, 11.29, 8.61], [5.74, 7.04, 8.61], [4.3, 3.05, 9.49], [4.3, 0.96, 9.59], [4.3, 5.15, 9.59], [2.87, 12.2, 10.36], [2.87, 6.13, 10.36], [4.3, 9.17, 11.15], [4.3, 11.25, 11.17], [4.3, 7.08, 11.17], [2.87, 3.06, 11.99], [2.87, 0.94, 12.02], [2.87, 5.17, 12.02], [4.3, 0.0, 12.84], [4.3, 6.11, 12.84], [5.74, 9.17, 13.67], [5.74, 11.27, 13.67], [5.74, 7.07, 13.67], [4.3, 3.06, 14.49], [4.3, 0.95, 14.49], [4.3, 5.16, 14.49], [2.87, 0.0, 15.32], [2.87, 6.11, 15.32], [4.3, 9.17, 16.15], [4.3, 11.27, 16.15], [4.3, 7.07, 16.15], [2.87, 3.06, 16.98], [2.87, 0.95, 16.98], [2.87, 5.16, 16.98], [4.3, 0.0, 17.81], [4.3, 6.11, 17.81], [5.74, 9.17, 18.63], [5.74, 11.27, 18.63], [5.74, 7.07, 18.63], [4.3, 3.06, 19.46], [4.3, 0.95, 19.46], [4.3, 5.16, 19.46], [2.87, 0.0, 20.29], [2.87, 6.11, 20.29], [4.31, 9.17, 21.07], [4.3, 11.27, 21.12], [4.31, 7.06, 21.12], [2.87, 3.06, 22.06], [2.86, 0.96, 21.95], [2.86, 5.15, 21.95], [4.3, 0.07, 22.76], [4.3, 6.05, 22.76], [5.71, 9.17, 23.49], [0.01, 11.28, 23.57], [0.01, 7.06, 23.57], [4.32, 3.06, 26.28], [4.3, 1.04, 24.43], [4.3, 5.08, 24.43], [2.93, 0.01, 25.17], [2.93, 6.1, 25.17], [4.31, 9.17, 25.98], [4.3, 11.33, 26.01], [4.3, 7.0, 26.01], [2.93, 7.15, 37.79], [5.67, 7.15, 37.79], [4.3, 9.19, 37.91], [0.01, 9.19, 35.87], [2.84, 9.18, 35.87], [1.42, 7.14, 35.96], [2.86, 7.14, 33.92], [5.72, 7.13, 33.92], [4.29, 9.17, 33.93], [0.0, 9.17, 31.93], [2.84, 9.17, 31.93], [1.42, 7.12, 31.91], [2.87, 7.03, 29.95], [5.72, 7.03, 29.95], [4.3, 9.17, 30.0], [0.11, 9.17, 28.26], [2.76, 9.17, 28.25], [1.43, 7.04, 27.84], [2.93, 11.23, 37.79], [5.67, 11.23, 37.79], [4.3, 1.04, 37.91], [0.01, 1.04, 35.87], [2.84, 1.04, 35.87], [1.42, 11.22, 35.96], [2.86, 11.21, 33.92], [5.72, 11.21, 33.92], [4.29, 1.02, 33.93], [5.73, 1.01, 31.97], [2.85, 1.01, 31.97], [1.42, 11.22, 31.92], [2.87, 11.31, 29.95], [5.72, 11.31, 29.95], [4.29, 1.05, 29.86], [0.01, 1.13, 27.91], [2.84, 1.14, 27.91], [1.43, 11.29, 27.84], [2.93, 3.08, 37.79], [5.67, 3.08, 37.79], [4.3, 5.12, 37.91], [0.01, 5.11, 35.87], [2.84, 5.11, 35.87], [1.42, 3.07, 35.96], [2.86, 3.06, 33.92], [5.72, 3.06, 33.92], [4.29, 5.09, 33.93], [5.73, 5.1, 31.97], [2.85, 5.1, 31.97], [1.42, 3.06, 31.98], [2.88, 3.06, 30.07], [5.7, 3.06, 30.07], [4.29, 5.07, 29.87], [0.01, 4.98, 27.92], [2.84, 4.97, 27.92], [1.42, 3.05, 28.07]], "relaxed_positions_A": [[0.0, 3.05, 6.89], [5.74, 0.95, 7.07], [5.74, 5.16, 7.07], [1.43, 0.21, 7.91], [1.43, 5.9, 7.91], [2.87, 9.17, 8.61], [2.87, 11.29, 8.61], [2.87, 7.04, 8.61], [1.43, 3.05, 9.49], [1.43, 0.96, 9.59], [1.43, 5.15, 9.59], [5.74, 12.2, 10.36], [5.74, 6.13, 10.36], [1.44, 9.17, 11.15], [1.43, 11.25, 11.17], [1.43, 7.08, 11.17], [0.0, 3.06, 11.99], [0.0, 0.94, 12.02], [5.74, 5.17, 12.02], [1.43, 0.0, 12.84], [1.43, 6.11, 12.84], [2.87, 9.17, 13.67], [2.87, 11.27, 13.67], [2.87, 7.07, 13.67], [1.43, 3.06, 14.49], [1.43, 0.95, 14.49], [1.43, 5.16, 14.49], [0.0, 0.0, 15.32], [0.0, 6.11, 15.32], [1.43, 9.17, 16.15], [1.43, 11.27, 16.15], [1.43, 7.07, 16.15], [0.0, 3.06, 16.98], [0.0, 0.95, 16.98], [0.0, 5.16, 16.98], [1.43, 0.0, 17.81], [1.43, 6.11, 17.81], [2.87, 9.17, 18.63], [2.87, 11.27, 18.63], [2.87, 7.07, 18.63], [1.43, 3.06, 19.46], [1.43, 0.95, 19.46], [1.43, 5.16, 19.46], [0.0, 0.0, 20.29], [0.0, 6.11, 20.29], [1.43, 9.17, 21.08], [1.43, 11.27, 21.12], [1.43, 7.06, 21.12], [0.0, 3.06, 22.08], [0.0, 0.97, 21.95], [0.0, 5.14, 21.95], [1.43, 0.04, 22.77], [1.43, 6.07, 22.77], [2.9, 9.17, 23.49], [2.86, 11.27, 23.57], [2.86, 7.06, 23.57], [1.44, 3.06, 25.42], [1.43, 0.95, 24.49], [1.43, 5.17, 24.49], [5.68, -0.01, 25.17], [5.68, 6.12, 25.17], [1.43, 9.17, 25.77], [1.43, 11.34, 26.12], [1.43, 7.0, 26.12], [2.87, 3.05, 6.89], [2.87, 0.95, 7.07], [2.87, 5.16, 7.07], [4.3, 0.21, 7.91], [4.3, 5.9, 7.91], [0.0, 9.17, 8.61], [5.74, 11.29, 8.61], [5.74, 7.04, 8.61], [4.3, 3.05, 9.49], [4.3, 0.96, 9.59], [4.3, 5.15, 9.59], [2.87, 12.2, 10.36], [2.87, 6.13, 10.36], [4.3, 9.17, 11.15], [4.3, 11.25, 11.17], [4.3, 7.08, 11.17], [2.87, 3.06, 11.99], [2.87, 0.94, 12.02], [2.87, 5.17, 12.02], [4.3, 0.0, 12.84], [4.3, 6.11, 12.84], [5.74, 9.17, 13.67], [5.74, 11.27, 13.67], [5.74, 7.07, 13.67], [4.3, 3.06, 14.49], [4.3, 0.95, 14.49], [4.3, 5.16, 14.49], [2.87, 0.0, 15.32], [2.87, 6.11, 15.32], [4.3, 9.17, 16.15], [4.3, 11.27, 16.15], [4.3, 7.07, 16.15], [2.87, 3.06, 16.98], [2.87, 0.95, 16.98], [2.87, 5.16, 16.98], [4.3, 0.0, 17.81], [4.3, 6.11, 17.81], [5.74, 9.17, 18.63], [5.74, 11.27, 18.63], [5.74, 7.07, 18.63], [4.3, 3.06, 19.46], [4.3, 0.95, 19.46], [4.3, 5.16, 19.46], [2.87, 0.0, 20.29], [2.87, 6.11, 20.29], [4.3, 9.17, 21.06], [4.3, 11.28, 21.12], [4.3, 7.06, 21.12], [2.87, 3.06, 22.08], [2.86, 0.97, 21.95], [2.86, 5.14, 21.95], [4.3, 0.06, 22.77], [4.3, 6.05, 22.77], [5.71, 9.17, 23.49], [0.01, 11.27, 23.57], [0.01, 7.06, 23.57], [4.31, 3.06, 26.36], [4.3, 1.01, 24.45], [4.3, 5.1, 24.45], [2.93, -0.01, 25.17], [2.93, 6.13, 25.17], [4.3, 9.17, 25.98], [4.3, 11.29, 25.99], [4.3, 7.04, 25.99], [2.93, 7.15, 37.81], [5.67, 7.15, 37.81], [4.3, 9.19, 37.93], [0.01, 9.18, 35.89], [2.84, 9.18, 35.89], [1.43, 7.14, 35.98], [2.87, 7.13, 33.94], [5.73, 7.13, 33.94], [4.3, 9.17, 33.95], [0.01, 9.17, 31.95], [2.85, 9.17, 31.95], [1.43, 7.12, 31.93], [2.87, 7.05, 29.97], [5.73, 7.05, 29.97], [4.3, 9.17, 30.03], [0.11, 9.17, 28.26], [2.76, 9.17, 28.26], [1.43, 7.04, 27.85], [2.93, 11.22, 37.81], [5.67, 11.23, 37.81], [4.3, 1.04, 37.93], [0.01, 1.03, 35.89], [2.84, 1.03, 35.89], [1.43, 11.22, 35.98], [2.87, 11.21, 33.94], [5.73, 11.21, 33.94], [4.3, 1.02, 33.95], [5.73, 1.01, 31.98], [2.86, 1.01, 31.98], [1.43, 11.22, 31.93], [2.87, 11.29, 29.97], [5.73, 11.29, 29.97], [4.3, 1.03, 29.91], [0.03, 1.12, 27.97], [2.83, 1.12, 27.97], [1.43, 11.3, 27.85], [2.93, 3.08, 37.81], [5.67, 3.08, 37.81], [4.3, 5.11, 37.93], [0.01, 5.11, 35.89], [2.84, 5.11, 35.89], [1.43, 3.07, 35.98], [2.87, 3.06, 33.94], [5.73, 3.06, 33.94], [4.3, 5.09, 33.95], [5.73, 5.1, 31.98], [2.86, 5.1, 31.98], [1.43, 3.06, 31.98], [2.88, 3.06, 30.06], [5.71, 3.06, 30.06], [4.3, 5.08, 29.91], [0.03, 4.99, 27.97], [2.83, 4.99, 27.97], [1.43, 3.06, 27.99]], "largest_force_eV_per_A": 0.015}, "notes_on_the_results": {"warnings": ["The joined cell has rearranged, moving an atom of Ag in AgAlO₂ by 1.9 Å, and another search could end elsewhere.", "The crystals have begun to react or mix, and the values include that. These atoms have lost at least half of their shortest bonds to their own crystal, and are bonded to the other: 1 Ag of AgAlO₂ (from O to Pt)."]}, "run_times": ["structure search with the learned potential PET-MAD and D3 (182 atoms): 560 s on 16 vCPUs (AMD EPYC).", "r²SCAN+rVV10 potentials and edges of a bulk crystal in our DFT code (8 atoms): 3 s on 16 vCPUs (AMD EPYC).", "HSE06 band edges of a bulk crystal in our DFT code (8 atoms): 8 s on 16 vCPUs (AMD EPYC).", "r²SCAN+rVV10 relaxation of a slab in our DFT code, 3 runs (54 to 182 atoms): 40 to 419 s each on 16 vCPUs (AMD EPYC).", "r²SCAN+rVV10 single point of a slab in our DFT code (182 atoms): 367 s on 60 vCPUs (Intel Xeon).", "r²SCAN+rVV10 single point of a slab in our DFT code, 2 runs (54 to 128 atoms): 66 to 262 s each on 16 vCPUs (Intel Xeon)."]}